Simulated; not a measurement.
{"material": "amorphous Si₄₇Al₄₆Ti₇ oxynitride with 11% N", "family": "silicate, aluminate and oxynitride glasses", "design": {"Al": 46, "Mg": 0, "Sr": 0, "La": 0, "Y": 0, "Sc": 0, "Ta": 0, "Ti": 7, "nitrogen": 11}, "nominal_atomic_percent": {"Si": 17.55, "Al": 17.18, "Ti": 2.61, "O": 55.76, "N": 6.89}, "method": "One small cell of this glass, which a learned potential quenched from the melt. r²SCAN in the DFT code relaxed the atoms without spin, in a cell whose volume the potential had set, and HSE06 was run on the result. A gap lies between a cell's highest filled and lowest empty levels at Γ, so tail and defect states count. The formation energy is from the elements' crystals and O₂ and N₂ molecules, with no correction. The quench is many orders of magnitude faster than any real melt's, and the glass has no hydrogen or pores, so a deposited film may be denser or lighter. This composition may crystallise, unmix or lose nitrogen when it is really melted.", "check_against_measurements": "None of these values has been checked against measurements.", "atoms_in_the_cell": {"Al": 14, "N": 6, "O": 44, "Si": 14, "Ti": 2}, "shows_crystalline_order": false, "formation_energy_ev_per_atom": -2.756, "r2scan_gap_ev": 2.778, "hse06_gap_ev": 4.024, "relaxation": {"converged": true, "steps": 8, "energy_change_ev": -0.114, "largest_force_left_ev_per_angstrom": 0.037}, "structure_from_the_learned_potential": {"cubic_cell_side_angstrom": 10.109, "positions_angstrom": {"Al": [[2.13, 5.924, 4.496], [2.225, 6.855, 1.433], [9.177, 2.96, 4.6], [0.917, 0.865, 6.971], [4.282, 9.178, 0.735], [1.043, 4.108, 1.956], [7.405, 9.295, 9.879], [1.91, 6.477, 8.662], [4.946, 7.742, 8.116], [6.074, 0.599, 2.295], [4.4, 8.18, 3.504], [7.516, 7.008, 7.459], [2.806, 8.598, 6.174], [7.656, 4.193, 6.966]], "N": [[5.027, 9.908, 3.649], [4.422, 9.55, 6.502], [9.146, 8.831, 4.132], [9.796, 5.045, 0.84], [7.145, 2.707, 7.85], [0.726, 5.128, 8.148]], "O": [[4.807, 4.873, 1.425], [3.391, 0.497, 1.136], [2.964, 7.368, 7.507], [8.906, 8.619, 0.356], [9.304, 3.102, 9.189], [0.634, 7.004, 4.652], [5.826, 2.269, 1.326], [6.106, 4.583, 5.828], [4.238, 9.093, 9.082], [7.67, 0.706, 2.943], [3.734, 7.842, 1.805], [5.138, 6.633, 9.46], [7.052, 10.104, 5.461], [8.137, 5.434, 8.297], [1.381, 4.634, 5.371], [9.23, 3.917, 6.168], [3.716, 5.612, 5.275], [4.944, 3.998, 9.183], [1.599, 0.37, 3.131], [5.212, 1.883, 5.519], [8.331, 6.845, 5.931], [1.328, 9.567, 5.806], [9.449, 0.815, 7.749], [0.835, 0.151, 0.667], [5.201, 3.61, 3.534], [6.026, 9.492, 0.955], [7.295, 4.382, 1.914], [6.906, 8.308, 8.469], [2.843, 5.729, 10.081], [0.947, 8.042, 2.116], [2.271, 0.292, 7.945], [1.714, 2.568, 1.604], [5.55, 6.986, 4.168], [1.995, 5.507, 2.652], [1.3, 7.644, 9.91], [8.597, 6.204, 3.286], [9.706, 3.843, 3.105], [7.471, 2.994, 4.568], [4.657, 1.439, 8.476], [7.55, 0.958, 9.586], [2.855, 7.963, 4.45], [1.226, 2.574, 6.872], [5.771, 6.778, 6.829], [9.451, 1.258, 4.822]], "Si": [[9.101, 7.167, 4.535], [3.845, 0.17, 7.968], [0.352, 8.708, 0.692], [4.466, 5.311, 10.019], [5.8, 3.766, 2.041], [8.759, 4.973, 2.23], [1.922, 0.96, 1.625], [8.489, 1.828, 8.52], [5.419, 0.237, 5.258], [5.938, 3.159, 4.886], [9.542, 4.728, 9.244], [5.228, 6.046, 5.429], [0.754, 4.09, 6.719], [8.283, 0.176, 4.352]], "Ti": [[0.96, 8.996, 3.983], [5.911, 2.424, 9.229]]}}, "structure_relaxed_by_dft": {"cubic_cell_side_angstrom": 10.109, "positions_angstrom": {"Al": [[2.136, 5.958, 4.499], [2.207, 6.875, 1.42], [9.164, 2.969, 4.605], [0.945, 0.882, 6.974], [4.259, 9.206, 0.738], [1.031, 4.121, 1.957], [7.411, 9.313, 9.884], [1.914, 6.479, 8.654], [4.96, 7.753, 8.108], [6.076, 0.598, 2.305], [4.427, 8.147, 3.487], [7.511, 7.018, 7.46], [2.826, 8.571, 6.149], [7.631, 4.191, 6.991]], "N": [[5.041, 9.875, 3.652], [4.443, 9.511, 6.519], [9.154, 8.851, 4.158], [9.776, 5.052, 0.844], [7.171, 2.68, 7.85], [0.717, 5.138, 8.143]], "O": [[4.814, 4.888, 1.426], [3.369, 0.517, 1.146], [2.953, 7.359, 7.488], [8.91, 8.594, 0.325], [9.334, 3.099, 9.168], [0.63, 7.04, 4.648], [5.83, 2.28, 1.343], [6.11, 4.55, 5.836], [4.198, 9.061, 9.09], [7.673, 0.693, 2.938], [3.736, 7.846, 1.79], [5.141, 6.604, 9.426], [7.063, 0.002, 5.463], [8.115, 5.425, 8.296], [1.333, 4.674, 5.353], [9.2, 3.917, 6.177], [3.699, 5.57, 5.345], [4.969, 3.983, 9.19], [1.532, 0.38, 3.096], [5.204, 1.858, 5.508], [8.354, 6.865, 5.947], [1.391, 9.59, 5.817], [9.478, 0.796, 7.759], [0.823, 0.158, 0.619], [5.179, 3.609, 3.544], [6.011, 9.516, 0.943], [7.288, 4.39, 1.932], [6.893, 8.327, 8.466], [2.846, 5.715, 10.069], [0.943, 8.062, 2.101], [2.293, 0.359, 7.992], [1.682, 2.579, 1.576], [5.544, 6.938, 4.178], [1.99, 5.524, 2.647], [1.316, 7.649, 9.904], [8.59, 6.229, 3.298], [9.698, 3.872, 3.115], [7.454, 2.951, 4.523], [4.734, 1.38, 8.506], [7.587, 0.971, 9.604], [2.881, 7.905, 4.445], [1.224, 2.594, 6.846], [5.775, 6.759, 6.827], [9.451, 1.271, 4.834]], "Si": [[9.105, 7.188, 4.542], [3.855, 0.16, 7.981], [0.355, 8.713, 0.681], [4.469, 5.298, 10.012], [5.792, 3.772, 2.056], [8.745, 4.993, 2.248], [1.884, 0.97, 1.599], [8.513, 1.811, 8.517], [5.429, 0.212, 5.259], [5.937, 3.135, 4.88], [9.551, 4.718, 9.253], [5.212, 6.006, 5.446], [0.734, 4.108, 6.707], [8.283, 0.204, 4.355]], "Ti": [[0.949, 9.023, 3.997], [5.933, 2.422, 9.239]]}}, "run_times": ["a learned potential's quench at 7 K/ps in LAMMPS, 4 melts to a run, 4 runs (399 atoms): 3,558 to 4,199 s each on 4 vCPUs (AMD EPYC).", "a learned potential's quench of 6 small cells in LAMMPS (80 atoms): 260 s on 4 vCPUs (AMD EPYC).", "r²SCAN relaxation, 6 runs (78 to 80 atoms): 36 to 132 s each on 16 vCPUs (Intel Xeon).", "r²SCAN single point, 6 runs (78 to 80 atoms): 8 to 12 s each on 16 vCPUs (Intel Xeon).", "HSE06 single point, 6 runs (78 to 80 atoms): 23 to 40 s each on 16 vCPUs (Intel Xeon)."]}